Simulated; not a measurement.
{"reaction": "Ir(C2H4)Cp + Si2H6 → Ir(C2H4)(SiH3)2Cp", "what": "Oxidative addition in the gas: the metal inserts into the Si–SiH3 bond of Si2H6.", "abbreviations": {"Cp": "cyclopentadienyl, C5H5"}, "about": "One reaction of two uncharged molecules in the gas. The first is a precursor for atomic layer or chemical vapour deposition, a fragment of one or the product of its earlier exchanges, and the other a co-reactant, etchant, by-product or radical that it may meet. Such reactions run where doses overlap, and are only analogues of those on a surface. The reaction was listed by rule, so the same pair may react faster in another way, and its molecules may never have been made. Each is taken as a monomer, though some, such as BH3 and many of Al's, dimerise. Formulas show which atoms are joined, and no multiple bonds.", "method": {"program": "PySCF 2.15.1, in Gaussian basis sets with density fitting. Elements beyond Kr have scalar-relativistic core potentials, and lighter ones no relativity.", "search": "The learned potential OrbMol-v2 searched each molecule's shapes, conformers and spins. It sought the path from random guesses with the bonds half made, and by drawing the free molecules together, and followed each saddle down on both sides. Isomers of one complex are taken to interconvert freely.", "structures": "The lowest few forms of each molecule and the lowest path's saddles were relaxed in ωB97X-D3(BJ), in def2-TZVP with def2-SVP on C and H. So were that path's intermediates, and the reactants' complex and the deepest one where the potential binds them by over 34 kJ/mol, in one whole spin. That functional also gave the harmonic vibrations (by finite differences), the dipoles, the Mayer bond orders and the Hirshfeld charges, whose free atoms are spherical, spin-restricted Hartree–Fock ones.", "energies": "Single points on those structures in def2-TZVPD, with no counterpoise correction. ωB97M-V is the main method, and each molecule has the spin that is lowest in it. Open shells are unrestricted, and so is a singlet saddle, pair's complex or molecule with a partly filled d shell, where ωB97X-D3(BJ) finds that lower. Those states were tested for stability only in that functional, from which the others start. The d⁰ molecules of Cr, Ru and Os were tested too, unless a doubt says otherwise, but are taken as open shells only where all four functionals prefer that by 8 kJ/mol or more, since exact exchange favours it. Other singlet molecules are restricted and untested. r²SCAN has no exact exchange, and usually puts barriers too low. Spin–orbit coupling is left out, but for the levels of free O, OH and halogen atoms, which are from separate first-order PBE0 runs in our DFT code.", "thermal_terms": "Ideal gases at 1 bar, of rigid rotors with unscaled harmonic vibrations, each in one conformer. The entropy of modes under about 100 cm⁻¹ is damped by Grimme's formula. All the methods share these terms."}, "known_errors": ["Against measurements on small molecules, ωB97M-V missed three of our five marks. Its reaction enthalpies are off by 7 kJ/mol on average (8%) in 27 cases with no transition metal, which passed, and by 20 (24%) in 14 with one, which missed. Its 16 rates of abstraction are off threefold on average, which passed. Its 12 other rates are off twentyfold, and their changes between like cases by 106%, which missed. The worst are its only two of transition metals: Ti(NMe2)4 with NH3 is ten million times too slow, for no known reason, and Fe(CO)4 with H2, which changes spin, 20,000 times too fast. Its 20 activation energies are off by 7 kJ/mol (42%), which missed. In that order CCSD(T), which lacks that Ti case, is off by 6%, 16%, elevenfold, eightfold and 21%. Four more cases have no calculated rate. Nearly all the rates are of silanes and germanes, and none is of Mo, W, Ru, Rh or Ir, nor of an exchange between centres, a silylation, an addition to an oxo or a transfer of O.", "In 47 random cases with a rate, most of them small, a separate search from other random starts gave one over ten times higher in 1 (2%), by 300,000 times, and over ten times lower in 2.", "DFT refines only the potential's lowest saddle for a stage, unless that fails. "], "molecules": {"Ir(C2H4)Cp": {"spin": "singlet", "charges_e": ["Ir +0.16"], "dipole_D": 1.53, "symmetry_number": 1}, "Si2H6": {"spin": "singlet", "reacting_bonds": ["Si–Si 2.33 Å, order 0.95"], "charges_e": ["Si +0.20"], "dipole_D": 0.0, "symmetry_number": 6}, "Ir(C2H4)(SiH3)2Cp": {"spin": "singlet", "reacting_bonds": ["Ir–Si 2.34 Å, order 0.87", "Ir–Si 2.33 Å, order 0.90"], "charges_e": ["Ir +0.09"], "dipole_D": 4.49, "symmetry_number": 1}}, "the_parted_bond_in_the_product": "Si–Si 2.96 Å, order 0.17", "reaction_enthalpy_at_298_K_kJ_mol": {"ωB97M-V": -296.2, "PW6B95-D3(BJ)": -280.1, "PBE0-D3(BJ)": -289.1, "r²SCAN-D4": -286.7, "range": "16.1 kJ/mol, 6% of their mean size", "signs": "agree"}, "of_which_zero_point_kJ_mol": 16.3, "reaction_entropy_at_298_K_J_mol_K": -180.4, "ωB97M-V_reaction_free_energy_at_1_bar_kJ_mol": {"100 °C": -228.6, "200 °C": -210.3, "300 °C": -192.1, "400 °C": -174.0}, "paths": [{"whole_spin": "singlet", "tries": 312, "path": "None was found, which doesn't show that the reaction is slow."}], "run_times": ["search over shapes, conformers and spins, with the learned potential OrbMol-v2, 2 runs (8 to 17 atoms): 16 to 107 s each on 4 vCPUs (AMD EPYC, Intel Xeon).", "ωB97X-D3(BJ) relaxations and vibrations, and single points in four functionals, in PySCF, 2 runs (17 to 25 atoms): 1,036 to 4,403 s each on 8 vCPUs (AMD EPYC).", "ωB97X-D3(BJ) relaxations and vibrations, and single points in four functionals, in PySCF (8 atoms): 60 s on 4 vCPUs (AMD EPYC).", "search over shapes, conformers and spins, with the learned potential OrbMol-v2 (25 atoms): 104 s on 16 vCPUs (Intel Xeon).", "search for a reaction's path, with the learned potential OrbMol-v2, 2 runs (25 atoms): 1,027 to 1,944 s each on 16 vCPUs (AMD EPYC)."]}